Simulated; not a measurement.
{"material": "C2/m Al₂O₃(100) on Pnma LaLuO₃(100)", "family": "junctions of semiconductors and insulators", "design": {"substrate": "LaLuO3", "film": "Al2O3 C2/m", "fit": 1}, "method": "One abrupt interface between two stoichiometric slabs in vacuum, at 0 K, with the film strained to the substrate. Indices are on the axes of each space group's standard setting. Each crystal was relaxed beforehand in r²SCAN+rVV10 in VASP. The learned potential PET-MAD ranked its faces and endings, and with D3 chose the arrangement, and but for magnetic metals and some other magnets set the film's thinning and inner displacements and each slab's far face, which DFT holds as they are. r²SCAN+rVV10 in our DFT code (PAW, 480 eV, dipole correction) relaxed up to 6 Å on each side of the interface, and the same atoms of each slab alone, for up to three pairs of endings. The values are those of the pair with the highest work of separation less the cost of its two cuts, which is the potential's less what the bare slabs gain in DFT. Band edges are those of the unstrained bulk crystals in HSE06, plus any spin–orbit shift from r²SCAN in VASP, lined up by the atoms' potentials in each slab's middle, and followed to the interface along any field there.", "check_against_measurements": {"summary": "The valence offsets were compared with published measurements on 103 pairs, whatever face was measured, and the conduction offsets on 40, many of them derived from measured gaps. They were 0.91 and 0.93 eV off (root mean square). Half of the valence offsets were within 0.38 eV, but 19 missed by over 1 eV, and the worst by 3.9 eV. Sorted afterwards, those with a face that is said to be made neutral by a partly filled plane, or with a warning of a field, did no better than predicting no change, and those with a gap of over 6 eV were about 1.2 eV off. The work and the dipole are unchecked. About a fifth of the library was added after this comparison: most of its magnets, ordered alloys and semimetals, every crystal of over 24 atoms, and those with Pr, Nd or a noble gas.", "properties": {"valence offset": {"bar": "missed, with a mean error in a change of 0.92 eV, against a bar of 0.35 and 1.76 for predicting no change", "least_change_taken_as_resolved": "0.95 eV"}, "conduction offset": {"bar": "missed, with a mean error in a change of 0.70 eV, against a bar of 0.35 and 1.42 for predicting no change", "least_change_taken_as_resolved": "0.95 eV"}}}, "known_limit": "Where our DFT code holds a lanthanide's 4f shell in the core, it uses pslibrary's PAW files with an added f projector. That projector was set by agreement with VASP, so a repeat in VASP isn't wholly independent. Our DFT code often warns that a k-mesh, which is shifted off Γ, lacks the crystal's symmetry. For 107 bulk crystals with that warning, the HSE06 gaps were within 0.1 eV of VASP's. Its effect on the slabs is untested.", "warnings": ["The 4f electrons of Lu are held in the core, as for a trivalent atom, by pslibrary's PAW files with an added f projector that was set by agreement with VASP.", "Nothing tests how far the two crystals would react in time, or whether this interface could be grown. Other faces, endings or oxygen contents can give very different values."], "substrate": {"formula": "LaLuO3", "space_group": "Pnma", "lattice_lengths_A": [5.956, 8.295, 5.778], "face": "(100)", "cells_in_the_ending": 1, "outer_planes_before_relaxing": "O₂, LaLu₂O at 1.0 Å, LaO at 1.5 Å, O₂ at 2.3 Å", "on_the_relaxed_bare_face": "each element's outermost atom lies at a depth of 0.0 Å for O, 0.7 Å for La and 0.9 Å for Lu", "hse06_gap_eV": 6.56, "r2scan_rvv10_gap_without_spin_orbit_coupling_eV": 5.11, "spin_orbit_coupling_included": true, "bare_ionisation_energy_eV": 6.6, "bare_electron_affinity_eV": 0.04}, "film": {"formula": "Al2O3", "space_group": "C2/m", "lattice_lengths_A": [11.754, 2.903, 5.61], "face": "(100)", "cells_in_the_ending": 1, "outer_planes_before_relaxing": "AlO₂, Al at 0.9 Å, O₂ at 2.0 Å", "on_the_relaxed_bare_face": "each element's outermost atom lies at a depth of 0.0 Å for O and 0.3 Å for Al", "note": "The lattice lengths are the unstrained crystal's, and the bare levels the strained film's.", "hse06_gap_eV": 6.64, "r2scan_rvv10_gap_without_spin_orbit_coupling_eV": 5.57, "spin_orbit_coupling_included": false, "bare_ionisation_energy_eV": 8.01, "bare_electron_affinity_eV": 1.38}, "fit": "3 cells of Al₂O₃(100) on 1 of LaLuO₃(100), with [001] along [001], in 47.9 Å² and 190 atoms; the film is strained by +3.0% and −4.8% in the plane and +0.4% along its normal", "values": {"valence_offset_eV": -0.39, "conduction_offset_eV": -0.3, "work_of_separation_J_per_m2": 1.28, "shortest_distance_across_A": 1.86, "interface_dipole_eV": 1.03, "alignment": "staggered (type II), with the lower conduction edge in Al₂O₃ and the higher valence edge in LaLuO₃"}, "standard_errors": {}, "definitions": {"valence_offset_eV": "The film's valence edge less the substrate's.", "conduction_offset_eV": "The film's conduction edge less the substrate's.", "work_of_separation_J_per_m2": "The energy to part the interface into two relaxed slabs, with the film still strained.", "shortest_distance_across_A": "The shortest distance between an atom of the substrate and one of the film.", "interface_dipole_eV": "How far joining raises the film's levels against the substrate's, from where a common vacuum level puts them."}, "search": ["the learned potential PET-MAD, with D3's dispersion, relaxed 32 placings, and has a work of separation of 1.31 J/m² for this one", "LaLuO₃ ends, before relaxing and in one cell of its face, in O₂, LaLu₂O at 1.0 Å, LaO at 1.5 Å, O₂ at 2.3 Å", "Al₂O₃ ends, before relaxing and in one cell of its face, in AlO₂, Al at 0.9 Å, O₂ at 2.0 Å"], "other_endings": [], "bonding": "shortest distance across 1.86 Å (Al–O, the film's atom first); contacts within 1.17 times their covalent radii and 0.7 Å of both atoms' shortest: Al–O 4.2 per nm² at 1.86 Å, O–Lu 4.2 per nm² at 2.80 Å, O–La 6.3 per nm² at 2.87–3.00 Å, Al–La 2.1 per nm² at 3.16 Å", "structure": {"cell_A": [[5.778, 0.0, 0.0], [0.0, 8.295, 0.0], [0.0, 0.0, 56.0]], "symbols": "O O La O Lu Lu O La O O O O La O Lu Lu O La O O O O La O Lu Lu O La O O O O La O Lu Lu O La O O O O La O Lu Lu O La O O O O La O Lu Lu O La O O O O La O Lu Lu O La O O O O Al Al O O Al Al O O O O Al Al O O Al Al O O O O Al Al O O Al Al O O O O Al Al O O Al Al O O O O Al Al O O Al Al O O O O Al Al O O Al Al O O O O Al Al O O Al Al O O O O Al Al O O Al Al O O O O Al Al O O Al Al O O O O Al Al O O Al Al O O O O Al Al O O Al Al O O O O Al Al O O Al Al O O", "substrate_atoms": 70, "positions_from_the_learned_potential_A": [[3.69, 4.01, 6.76], [3.69, 0.13, 6.76], [2.97, 6.22, 7.4], [0.62, 2.07, 7.3], [5.63, 0.1, 7.66], [5.63, 4.05, 7.65], [5.24, 6.22, 7.81], [2.86, 2.08, 7.76], [1.67, 4.7, 8.8], [1.67, 7.74, 8.79], [4.71, 3.67, 9.48], [4.71, 0.48, 9.48], [0.13, 6.22, 10.25], [2.21, 2.07, 10.26], [2.87, 0.0, 10.56], [2.87, 4.14, 10.56], [3.55, 6.22, 10.82], [5.71, 2.07, 10.92], [1.13, 4.66, 11.77], [1.13, 7.78, 11.77], [4.02, 3.64, 12.4], [4.02, 0.51, 12.4], [2.81, 6.22, 13.28], [0.67, 2.07, 13.29], [0.0, 0.0, 13.57], [0.0, 4.15, 13.57], [5.1, 6.22, 13.85], [2.97, 2.07, 13.86], [1.76, 4.66, 14.75], [1.76, 7.78, 14.75], [4.65, 3.64, 15.37], [4.65, 0.51, 15.37], [0.08, 6.22, 16.26], [2.22, 2.07, 16.27], [2.89, 0.0, 16.55], [2.89, 4.15, 16.55], [3.56, 6.22, 16.83], [5.7, 2.07, 16.84], [1.13, 4.66, 17.72], [1.13, 7.78, 17.72], [4.02, 3.64, 18.35], [4.02, 0.51, 18.35], [2.81, 6.22, 19.24], [0.67, 2.07, 19.24], [0.0, 0.0, 19.53], [0.0, 4.15, 19.53], [5.1, 6.22, 19.81], [2.97, 2.07, 19.82], [1.76, 4.66, 20.7], [1.76, 7.78, 20.7], [4.63, 3.61, 21.3], [4.62, 0.53, 21.3], [0.06, 6.22, 22.25], [2.22, 2.07, 22.23], [2.89, 0.01, 22.49], [2.88, 4.13, 22.49], [3.52, 6.22, 22.7], [5.68, 2.07, 22.82], [1.05, 4.54, 23.61], [1.05, 7.9, 23.61], [4.04, 3.59, 24.32], [4.04, 0.55, 24.32], [2.91, 6.22, 25.11], [0.62, 2.07, 25.21], [0.07, 8.22, 25.49], [0.07, 4.22, 25.49], [5.16, 6.22, 25.39], [2.85, 2.07, 25.66], [1.98, 4.53, 26.31], [1.98, 7.91, 26.31], [1.5, 7.6, 49.24], [4.77, 7.6, 49.22], [0.25, 6.21, 48.97], [3.13, 7.6, 48.44], [3.12, 6.21, 47.37], [0.28, 6.22, 47.15], [0.24, 7.6, 46.12], [3.2, 6.22, 45.5], [4.42, 7.6, 45.37], [1.84, 7.6, 45.29], [3.05, 6.22, 43.53], [0.44, 0.69, 43.42], [1.67, 7.6, 43.35], [4.63, 6.23, 42.65], [4.57, 7.61, 41.61], [1.79, 7.6, 41.5], [1.73, 6.21, 40.46], [4.68, 7.6, 39.75], [0.14, 6.22, 39.68], [3.31, 0.69, 39.57], [4.52, 7.6, 37.81], [1.91, 7.6, 37.7], [3.14, 6.22, 37.63], [0.32, 7.61, 36.92], [0.26, 6.22, 35.88], [3.25, 6.21, 35.78], [3.2, 7.6, 34.74], [0.37, 6.22, 34.03], [1.61, 7.6, 33.96], [4.78, 7.61, 33.85], [0.22, 6.22, 32.05], [3.39, 0.68, 32.0], [4.61, 7.59, 31.91], [1.8, 6.22, 31.11], [1.78, 7.64, 30.1], [4.71, 7.59, 30.03], [4.64, 0.71, 29.04], [1.85, 7.61, 28.15], [3.05, 0.81, 28.21], [0.39, 0.73, 28.08], [1.5, 2.07, 49.24], [4.77, 2.07, 49.22], [0.25, 0.68, 48.97], [3.13, 2.07, 48.44], [3.12, 0.68, 47.37], [0.28, 0.69, 47.15], [0.24, 2.07, 46.12], [3.2, 0.69, 45.5], [4.42, 2.07, 45.37], [1.84, 2.07, 45.29], [3.05, 0.69, 43.53], [0.44, 3.45, 43.42], [1.67, 2.07, 43.35], [4.63, 0.7, 42.65], [4.57, 2.08, 41.61], [1.79, 2.07, 41.5], [1.73, 0.68, 40.46], [4.68, 2.07, 39.75], [0.14, 0.69, 39.68], [3.31, 3.46, 39.57], [4.52, 2.07, 37.81], [1.91, 2.07, 37.7], [3.14, 0.69, 37.63], [0.32, 2.08, 36.92], [0.26, 0.69, 35.88], [3.25, 0.68, 35.78], [3.2, 2.07, 34.74], [0.37, 0.69, 34.03], [1.61, 2.07, 33.96], [4.78, 2.08, 33.85], [0.2, 0.67, 32.09], [3.39, 3.47, 32.0], [4.61, 2.07, 31.94], [1.79, 0.64, 31.26], [1.7, 2.07, 30.3], [4.72, 2.07, 30.09], [4.64, 3.44, 29.04], [1.65, 2.07, 28.56], [3.05, 3.33, 28.21], [0.4, 3.42, 28.08], [1.5, 4.83, 49.24], [4.77, 4.83, 49.22], [0.25, 3.45, 48.97], [3.13, 4.83, 48.44], [3.12, 3.45, 47.37], [0.28, 3.45, 47.15], [0.24, 4.83, 46.12], [3.2, 3.45, 45.5], [4.42, 4.83, 45.37], [1.84, 4.83, 45.29], [3.05, 3.45, 43.53], [0.44, 6.22, 43.42], [1.67, 4.84, 43.35], [4.63, 3.46, 42.65], [4.57, 4.84, 41.61], [1.79, 4.83, 41.5], [1.73, 3.45, 40.46], [4.68, 4.84, 39.75], [0.14, 3.45, 39.68], [3.31, 6.22, 39.57], [4.52, 4.83, 37.81], [1.91, 4.84, 37.7], [3.14, 3.45, 37.63], [0.32, 4.84, 36.92], [0.26, 3.46, 35.88], [3.25, 3.45, 35.78], [3.2, 4.83, 34.74], [0.37, 3.45, 34.03], [1.61, 4.83, 33.96], [4.78, 4.84, 33.85], [0.2, 3.47, 32.09], [3.36, 6.22, 31.96], [4.61, 4.85, 31.91], [1.79, 3.5, 31.26], [1.78, 4.8, 30.1], [4.71, 4.85, 30.03], [4.76, 6.22, 28.96], [1.85, 4.83, 28.15], [3.19, 6.22, 28.09], [0.56, 6.22, 28.11]], "relaxed_positions_A": [[3.69, 4.01, 6.76], [3.69, 0.13, 6.76], [2.97, 6.22, 7.4], [0.62, 2.07, 7.3], [5.63, 0.1, 7.66], [5.63, 4.05, 7.65], [5.24, 6.22, 7.81], [2.86, 2.08, 7.76], [1.67, 4.7, 8.8], [1.67, 7.74, 8.79], [4.71, 3.67, 9.48], [4.71, 0.48, 9.48], [0.13, 6.22, 10.25], [2.21, 2.07, 10.26], [2.87, 0.0, 10.56], [2.87, 4.14, 10.56], [3.55, 6.22, 10.82], [5.71, 2.07, 10.92], [1.13, 4.66, 11.77], [1.13, 7.78, 11.77], [4.02, 3.64, 12.4], [4.02, 0.51, 12.4], [2.81, 6.22, 13.28], [0.67, 2.07, 13.29], [0.0, 0.0, 13.57], [0.0, 4.15, 13.57], [5.1, 6.22, 13.85], [2.97, 2.07, 13.86], [1.76, 4.66, 14.75], [1.76, 7.78, 14.75], [4.65, 3.64, 15.37], [4.65, 0.51, 15.37], [0.08, 6.22, 16.26], [2.22, 2.07, 16.27], [2.89, 0.0, 16.55], [2.89, 4.15, 16.55], [3.56, 6.22, 16.83], [5.7, 2.07, 16.84], [1.13, 4.66, 17.72], [1.13, 7.78, 17.72], [4.02, 3.64, 18.35], [4.02, 0.51, 18.35], [2.81, 6.22, 19.24], [0.67, 2.07, 19.24], [0.0, 0.0, 19.53], [0.0, 4.15, 19.53], [5.1, 6.22, 19.81], [2.97, 2.07, 19.82], [1.76, 4.66, 20.7], [1.76, 7.78, 20.7], [4.63, 3.63, 21.31], [4.63, 0.52, 21.31], [0.06, 6.22, 22.23], [2.24, 2.07, 22.26], [2.89, 0.01, 22.48], [2.89, 4.14, 22.48], [3.51, 6.22, 22.7], [5.69, 2.07, 22.81], [1.07, 4.55, 23.62], [1.07, 7.89, 23.62], [4.04, 3.61, 24.33], [4.04, 0.53, 24.33], [2.92, 6.22, 25.12], [0.6, 2.07, 25.22], [0.09, 8.22, 25.46], [0.09, 4.22, 25.46], [5.17, 6.22, 25.4], [2.86, 2.07, 25.65], [1.96, 4.52, 26.32], [1.96, 7.92, 26.32], [1.5, 7.6, 49.26], [4.77, 7.6, 49.24], [0.25, 6.21, 48.98], [3.13, 7.6, 48.46], [3.11, 6.21, 47.39], [0.28, 6.22, 47.17], [0.24, 7.6, 46.14], [3.2, 6.22, 45.52], [4.42, 7.6, 45.39], [1.84, 7.6, 45.31], [3.05, 6.22, 43.55], [0.44, 0.69, 43.44], [1.67, 7.6, 43.37], [4.62, 6.22, 42.67], [4.57, 7.61, 41.63], [1.78, 7.6, 41.52], [1.73, 6.21, 40.48], [4.68, 7.6, 39.77], [0.14, 6.22, 39.7], [3.31, 0.69, 39.59], [4.52, 7.6, 37.83], [1.9, 7.6, 37.72], [3.14, 6.22, 37.65], [0.31, 7.61, 36.94], [0.26, 6.22, 35.9], [3.25, 6.21, 35.79], [3.2, 7.6, 34.75], [0.37, 6.22, 34.05], [1.61, 7.6, 33.98], [4.77, 7.61, 33.87], [0.22, 6.22, 32.07], [3.39, 0.68, 32.02], [4.61, 7.59, 31.91], [1.8, 6.22, 31.11], [1.78, 7.64, 30.12], [4.71, 7.59, 30.05], [4.64, 0.7, 29.05], [1.85, 7.62, 28.15], [3.06, 0.81, 28.22], [0.4, 0.73, 28.11], [1.5, 2.07, 49.26], [4.77, 2.07, 49.24], [0.25, 0.68, 48.98], [3.13, 2.07, 48.46], [3.11, 0.68, 47.39], [0.28, 0.69, 47.17], [0.24, 2.07, 46.14], [3.2, 0.69, 45.52], [4.42, 2.07, 45.39], [1.84, 2.07, 45.31], [3.05, 0.69, 43.55], [0.44, 3.45, 43.44], [1.67, 2.07, 43.37], [4.62, 0.69, 42.67], [4.57, 2.08, 41.63], [1.78, 2.07, 41.52], [1.73, 0.68, 40.48], [4.68, 2.07, 39.77], [0.14, 0.69, 39.7], [3.31, 3.46, 39.59], [4.52, 2.07, 37.83], [1.9, 2.07, 37.72], [3.14, 0.69, 37.65], [0.31, 2.08, 36.94], [0.26, 0.69, 35.9], [3.25, 0.68, 35.79], [3.2, 2.06, 34.75], [0.37, 0.69, 34.05], [1.61, 2.07, 33.98], [4.77, 2.08, 33.87], [0.2, 0.68, 32.11], [3.39, 3.47, 32.02], [4.61, 2.07, 31.95], [1.79, 0.64, 31.28], [1.71, 2.07, 30.31], [4.71, 2.07, 30.11], [4.64, 3.44, 29.05], [1.66, 2.07, 28.57], [3.06, 3.34, 28.22], [0.4, 3.42, 28.11], [1.5, 4.83, 49.26], [4.77, 4.83, 49.24], [0.25, 3.45, 48.98], [3.13, 4.83, 48.46], [3.11, 3.45, 47.39], [0.28, 3.45, 47.17], [0.24, 4.83, 46.14], [3.2, 3.45, 45.52], [4.42, 4.83, 45.39], [1.84, 4.83, 45.31], [3.05, 3.45, 43.55], [0.44, 6.22, 43.44], [1.67, 4.84, 43.37], [4.62, 3.46, 42.67], [4.57, 4.84, 41.63], [1.78, 4.83, 41.52], [1.73, 3.45, 40.48], [4.68, 4.83, 39.77], [0.14, 3.45, 39.7], [3.31, 6.22, 39.59], [4.52, 4.83, 37.83], [1.9, 4.84, 37.72], [3.14, 3.45, 37.65], [0.31, 4.84, 36.94], [0.26, 3.46, 35.9], [3.25, 3.45, 35.79], [3.2, 4.83, 34.75], [0.37, 3.45, 34.05], [1.61, 4.83, 33.98], [4.77, 4.84, 33.87], [0.2, 3.47, 32.11], [3.36, 6.22, 31.97], [4.61, 4.85, 31.91], [1.79, 3.5, 31.28], [1.78, 4.8, 30.12], [4.71, 4.85, 30.05], [4.76, 6.22, 28.97], [1.85, 4.83, 28.15], [3.18, 6.22, 28.11], [0.56, 6.22, 28.14]], "largest_force_eV_per_A": 0.032}, "run_times": ["structure search with the learned potential PET-MAD and D3 (190 atoms): 645 s on 16 vCPUs (Intel Xeon).", "r²SCAN+rVV10 potentials and edges of a bulk crystal in our DFT code (20 atoms): 13 s on 16 vCPUs (AMD EPYC).", "HSE06 band edges of a bulk crystal in our DFT code (20 atoms): 108 s on 60 vCPUs (AMD EPYC).", "r²SCAN+rVV10 potentials and edges of a bulk crystal in our DFT code (10 atoms): 5 s on 16 vCPUs (Intel Xeon).", "HSE06 band edges of a bulk crystal in our DFT code (10 atoms): 27 s on 16 vCPUs (Intel Xeon).", "r²SCAN+rVV10 relaxation of a slab in our DFT code, 2 runs (70 to 190 atoms): 260 to 3,372 s each on 16 vCPUs (AMD EPYC, Intel Xeon).", "r²SCAN+rVV10 single point of a slab in our DFT code, 2 runs (70 to 190 atoms): 116 to 925 s each on 16 vCPUs (AMD EPYC, Intel Xeon).", "r²SCAN+rVV10 relaxation of a slab in our DFT code (120 atoms): 95 s on 16 vCPUs (AMD EPYC).", "r²SCAN+rVV10 single point of a slab in our DFT code (120 atoms): 75 s on 16 vCPUs (AMD EPYC)."]}